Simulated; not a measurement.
{"subject": "Segregation of S to the Σ5 (310)[001] symmetric tilt boundary of Au (fcc)", "series": ["Guests at the Σ5 (310)[001] symmetric tilt boundary of Au (fcc), in which the guest changes", "S at the grain boundaries of Au (fcc), in which the boundary changes", "S at the Σ5 (310)[001] symmetric tilt boundary of fcc metals, in which the host changes"], "method": "Plane-wave PAW r²SCAN, at a cutoff of 420 eV, with no spin–orbit coupling, zero-point energy or entropy. The periodic cell has 74 sites and one guest for every 0.54 nm² of the boundary, 7.7 Å from its images. Its size is fixed, and its second boundary, whose atoms are held, is 12.4 Å away. The learned potential PET-MAD proposed forms at the boundary from 98 starts. r²SCAN relaxed 9 of those forms, mostly the likeliest to be lowest. The perfect crystal, in a cell of 108 sites, was searched likewise. The starts had the guest both on sites and in holes, and an atom that it replaces goes to the perfect crystal. The boundary has more symmetry than the whole cell, so some of the forms that were relaxed may be near copies. Only the lowest of any that match is listed. A guest beside a vacancy wasn't tried, and a large one may lie lower there. Relaxations ran to 0.015 eV/Å, looser than the program's default, on 6 k-points with a Gaussian smearing of 0.25 eV. Each energy is a single point on 43 k-points, at a smearing of 0.15 eV, with a search for lower electronic states, extrapolated to no smearing. In those the program solves a few k-points and interpolates to the rest, which isn't its default, and the search's trials take a coarser mesh. The other cells' meshes are about as dense. The other methods are such single points on r²SCAN's lowest structures, scaled to their own volume of Au: PBEsol (330 eV, lengths × 0.9893) and RPBE (330 eV, lengths × 1.0183). Neighbours are an element's atoms up to 1.25 times as far as its nearest. A segregation energy is a form's energy less that of the guest's lowest form in the perfect crystal, so a negative one means that the boundary binds it. Whether the guest would dissolve or precipitate isn't tested.", "known_errors": "In our tests on 14 cases in metals, twice the area moved the lowest segregation energy by 0.04 eV on average (6% of the mean size, and at most 0.20 eV), and the change in the work of separation by 0.05 eV on average (5% of the mean size, and at most 0.39 eV). Harder searches on other potentials found a form over 0.05 eV lower, in the bulk or at the boundary, in none of 40 random cases, and on the faces in 1 of 40.", "lab_check": "This sort missed its lab check, of segregation energies in metals. Differences between guests' enthalpies in one metal were off by 0.43 eV, or 139% of their measured size. The median of three of our higher-energy boundaries stood for a polycrystal. Ours is the lowest site's energy at 0 K, while a measurement is made hot, and averages over many sites.", "clean_boundary": {"method": "r²SCAN", "crystal": "fcc", "sigma": 5, "disorientation_deg": 36.87, "energy_J_m2": 0.393, "excess_volume_A": 0.33, "work_of_separation_J_m2": 1.78, "roomiest_hole_radius_A": 2.22, "roomiest_hole_radius_in_the_bulk_A": 2.06, "repeat_in_coincidence_cells": 2, "found_by": "A search of 6,749 trials on interatomic potentials, ranked by the learned PET-MAD, varied the grains' slide, the boundary's number of atoms and its repeat, at the crystal's composition. r²SCAN relaxed the lowest candidates, and this is the lowest of those that ended soundly, or the simplest that ties with it. Another form lies within 3% of its energy."}, "in_the_perfect_crystal": [{"form": "in place of Au", "r²SCAN": {"site_without_the_guest": {"neighbours": "12 Au at a mean 2.92 Å", "Voronoi_volume_A3": 17.5}, "guest_off_that_site_A": 0.72, "guest_to_neighbours_A": {"Au": [2.5, 2.5, 2.5, 3.01, 3.02, 3.02, 3.04, 3.04, 3.05]}, "guest_Voronoi_volume_A3": 17.9, "largest_move_of_the_host_A": 0.16, "guest_Bader_charge_e": -0.34}}, {"form": "interstitial", "r²SCAN": {"nearest_site_of_the_clean_cell_A": 1.78, "guest_to_neighbours_A": {"Au": [2.3, 2.3, 2.3, 2.3]}, "guest_Voronoi_volume_A3": 16.0, "largest_move_of_the_host_A": 0.52, "guest_Bader_charge_e": -0.26, "above_the_lowest_eV": 1.16}}], "at_the_boundary": [{"form": "in place of Au, 0.4 Å from the plane", "r²SCAN": {"site_without_the_guest": {"neighbours": "10 Au at a mean 2.88 Å", "Voronoi_volume_A3": 18.1}, "guest_off_that_site_A": 1.16, "guest_to_neighbours_A": {"Au": [2.44, 2.45, 2.61, 2.64, 2.96]}, "guest_Voronoi_volume_A3": 19.2, "largest_move_of_the_host_A": 0.81, "guest_Bader_charge_e": -0.34, "segregation_energy_eV": -0.81}}, {"form": "in place of Au, 0.4 Å from the plane", "r²SCAN": {"site_without_the_guest": {"neighbours": "10 Au at a mean 2.88 Å", "Voronoi_volume_A3": 18.1}, "guest_off_that_site_A": 1.14, "guest_to_neighbours_A": {"Au": [2.45, 2.46, 2.6, 2.65, 2.93, 3.05]}, "guest_Voronoi_volume_A3": 19.2, "largest_move_of_the_host_A": 0.79, "guest_Bader_charge_e": -0.34, "segregation_energy_eV": -0.79}}, {"form": "off its site, 1.9 Å from the plane, with one Au site left empty 1.8 Å away", "r²SCAN": {"site_without_the_guest": {"neighbours": "11 Au at a mean 2.91 Å", "Voronoi_volume_A3": 18.2}, "guest_off_that_site_A": 1.84, "guest_to_neighbours_A": {"Au": [2.41, 2.46, 2.54, 2.55, 2.91, 2.93]}, "guest_Voronoi_volume_A3": 17.3, "largest_move_of_the_host_A": 1.31, "guest_Bader_charge_e": -0.32, "segregation_energy_eV": -0.64}}, {"form": "in place of Au, 0.2 Å from the plane", "r²SCAN": {"site_without_the_guest": {"neighbours": "10 Au at a mean 2.85 Å", "Voronoi_volume_A3": 17.9}, "guest_off_that_site_A": 0.41, "guest_to_neighbours_A": {"Au": [2.4, 2.46, 2.54, 2.55, 2.93, 2.95]}, "guest_Voronoi_volume_A3": 17.3, "largest_move_of_the_host_A": 0.64, "guest_Bader_charge_e": -0.32, "segregation_energy_eV": -0.64}}, {"form": "in place of Au, 0.8 Å from the plane", "r²SCAN": {"site_without_the_guest": {"neighbours": "12 Au at a mean 2.96 Å", "Voronoi_volume_A3": 17.5}, "guest_off_that_site_A": 1.0, "guest_to_neighbours_A": {"Au": [2.46, 2.55, 2.63, 2.64, 2.76, 2.76]}, "guest_Voronoi_volume_A3": 18.1, "largest_move_of_the_host_A": 0.68, "guest_Bader_charge_e": -0.35, "segregation_energy_eV": -0.62}}, {"form": "in place of Au, 0.7 Å from the plane", "r²SCAN": {"site_without_the_guest": {"neighbours": "10 Au at a mean 2.90 Å", "Voronoi_volume_A3": 18.6}, "guest_off_that_site_A": 0.77, "guest_to_neighbours_A": {"Au": [2.43, 2.46, 2.55, 2.7, 2.89]}, "guest_Voronoi_volume_A3": 19.2, "largest_move_of_the_host_A": 0.29, "guest_Bader_charge_e": -0.34, "segregation_energy_eV": -0.59}}, {"form": "in place of Au, 0.6 Å from the plane (the roomiest site)", "r²SCAN": {"site_without_the_guest": {"neighbours": "10 Au at a mean 2.99 Å", "Voronoi_volume_A3": 20.1}, "guest_off_that_site_A": 0.74, "guest_to_neighbours_A": {"Au": [2.53, 2.55, 2.55, 2.56]}, "guest_Voronoi_volume_A3": 20.9, "largest_move_of_the_host_A": 0.19, "guest_Bader_charge_e": -0.33, "segregation_energy_eV": -0.58}}, {"form": "in place of Au, 2.5 Å from the plane (the tightest site)", "r²SCAN": {"site_without_the_guest": {"neighbours": "10 Au at a mean 2.82 Å", "Voronoi_volume_A3": 17.2}, "guest_off_that_site_A": 0.67, "guest_to_neighbours_A": {"Au": [2.48, 2.54, 2.55, 2.6, 2.67, 3.0, 3.07]}, "guest_Voronoi_volume_A3": 17.3, "largest_move_of_the_host_A": 0.69, "guest_Bader_charge_e": -0.33, "segregation_energy_eV": -0.34}}], "lowest_form": {"segregation_energy_eV": {"r²SCAN": -0.81, "PBEsol": -0.96, "RPBE": -0.72}, "agreement": "The methods agree on the sign. In r²SCAN, PBEsol and RPBE the boundary binds the guest. They span 0.24 eV, or 25% of the largest."}, "cohesion": {"method": "The cell is parted at the weakest cut that was found for the clean boundary (others may be as weak) by 13 Å of vacuum, with a dipole correction, and relaxed. The change in the work of separation is the guest's energy on the faces less that in its lowest form at the boundary (Rice and Wang's measure), so a positive one strengthens it and a negative one embrittles it. This is ideal brittle parting, with no plasticity, and it matters only as far as the guest gathers there. r²SCAN relaxed 4 of the potential's forms on the faces. Some places that would also draw an added Au atom out of the perfect crystal aren't counted for an added guest.", "lab_check": "This sort passed its lab check, of the sign of a guest's effect on cohesion in metals. Most of those measurements are loose, and the size of the change is unchecked.", "with_the_guest_in_its_lowest_form_on_or_just_under_either_face": {"form": "added, 1.0 Å beyond the outermost plane of a face", "r²SCAN": {"guest_to_neighbours_A": {"Au": [2.45, 2.48, 2.48, 2.59]}, "largest_move_of_the_host_A": 0.25, "guest_Bader_charge_e": -0.35, "change_in_work_function_eV": 0.2, "segregation_energy_eV": -2.12}, "change_in_work_of_separation_eV_per_guest": {"r²SCAN": -1.31, "PBEsol": -1.31, "RPBE": -1.15}, "at_this_coverage": {"r²SCAN": {"J_m2": -0.39, "percent_of_the_clean_work": -21.9}}, "agreement": "The methods agree on the sign. In r²SCAN, PBEsol and RPBE it lowers the work of separation of the boundary. They span 0.16 eV, or 12% of the largest."}, "with_the_guest_left_where_that_cut_finds_it": "That cut misses the guest, which stays 3.0 Å under a face."}, "structure": {"about": "The lowest form at the boundary, relaxed in r²SCAN, in Å, from the guest outwards. The boundary is normal to z.", "cell": [[4.124, 6.521, 0.0], [-4.124, 6.521, 0.0], [0.0, 0.0, 24.782]], "atoms": "S 0.00 0.00 0.00; Au -1.16 -1.54 -1.50; Au 1.21 -1.49 1.53; Au 0.99 0.42 -2.38; Au -0.93 0.45 2.43; Au -2.79 0.85 0.48; Au 2.89 0.86 -0.47; Au 1.04 3.05 -0.91; Au -0.99 3.10 0.92; Au -0.98 -3.34 1.00; Au 1.03 -3.35 -0.99; Au -1.05 2.35 -2.83; Au -3.10 -1.60 1.63; Au -3.12 0.41 -2.26; Au 1.11 2.38 2.87; Au 3.19 0.45 2.27; Au -0.97 -2.14 3.60; Au 1.03 -2.17 -3.58; Au -1.07 -0.21 -4.20; Au 1.13 -0.18 4.24; Au 1.08 -4.07 2.91; Au -1.02 -4.10 -2.91; Au -0.97 4.90 -1.57; Au -3.05 -0.19 4.25; Au 3.10 -0.23 -4.21; Au 1.03 1.74 -4.89; Au -0.97 1.78 4.90; Au 1.05 4.32 -3.57; Au -1.00 4.36 3.59; Au -1.02 -2.83 -5.54; Au 1.07 -2.79 5.55; Au 1.03 -0.89 -6.17; Au -0.97 -0.83 6.19; Au -1.01 3.68 -5.51; Au 1.08 3.72 5.54; Au -0.97 -4.75 4.90; Au 1.03 -4.77 -4.87; Au -3.09 -0.89 -6.17; Au -1.02 1.08 -6.83; Au 3.15 -0.86 6.21; Au 1.07 1.12 6.88; Au 3.11 1.07 -6.81; Au -3.03 1.11 6.87; Au -0.99 3.03 7.47; Au 1.03 3.02 -7.51; Au -1.01 -1.55 -8.13; Au 1.01 -1.49 8.14; Au 1.07 -3.50 -7.50; Au -0.99 -3.45 7.53; Au 1.08 0.40 -8.74; Au -2.98 -1.49 8.16; Au 3.12 -1.53 -8.16; Au -0.99 0.46 8.90; Au -3.09 0.41 -8.74; Au 3.14 0.50 8.75; Au 1.04 2.40 9.56; Au -1.00 2.39 -9.57; Au -1.00 -4.19 -9.40; Au 1.16 -2.14 -10.07; Au 1.10 -4.12 9.55; Au -0.99 -2.17 10.22; Au -1.00 -0.20 -10.68; Au -0.99 4.45 9.86; Au 1.08 -0.29 10.86; Au 0.97 4.39 -10.07; Au -3.08 -0.29 10.86; Au 1.22 1.43 -11.33; Au -1.00 1.35 11.65; Au -3.22 1.43 -11.34; Au 3.12 -0.65 -11.56; Au -1.00 -2.69 -11.79; Au -1.00 -4.91 11.34; Au 1.61 -2.77 12.03; Au 0.51 3.75 12.04"}, "run_times": ["relaxations with the learned potential PET-MAD, which propose the guest's sites, 3 runs (74 to 108 atoms): 126 to 328 s each on 16 vCPUs (AMD EPYC).", "r²SCAN relaxation, 28 runs (74 to 109 atoms): 86 to 565 s each on 8 vCPUs (AMD EPYC, Intel Xeon).", "r²SCAN single point, with a search for lower electronic states, in the DFT code (108 atoms): 35 s on one H200.", "r²SCAN single point, with a search for lower electronic states, in the DFT code, 2 runs (108 to 109 atoms): 214 to 237 s each on 16 vCPUs (Intel Xeon, Intel Xeon 6975P-C).", "PBEsol stresses of the perfect crystal, for its lattice, in the DFT code (1 atoms): 5 s on 16 vCPUs (AMD EPYC).", "PBEsol single point, with a search for lower electronic states, in the DFT code (108 atoms): 18 s on one H100.", "PBEsol single point, with a search for lower electronic states, in the DFT code (108 atoms): 21 s on one H200.", "RPBE stresses of the perfect crystal, for its lattice, in the DFT code (1 atoms): 8 s on 16 vCPUs (AMD EPYC).", "RPBE single point, with a search for lower electronic states, in the DFT code, 2 runs (108 atoms): 12 to 17 s each on one H100.", "r²SCAN single point, with a search for lower electronic states, in the DFT code, 13 runs (74 to 75 atoms): 434 to 1,105 s each on 8 vCPUs (AMD EPYC, AMD EPYC 9755, Intel Xeon, Intel Xeon 6975P-C).", "PBEsol single point, with a search for lower electronic states, in the DFT code, 5 runs (74 to 75 atoms): 197 to 535 s each on 8 vCPUs (AMD EPYC, AMD EPYC 9755, Intel Xeon).", "RPBE single point, with a search for lower electronic states, in the DFT code, 5 runs (74 to 75 atoms): 201 to 547 s each on 8 vCPUs (AMD EPYC, AMD EPYC 9755, Intel Xeon, Intel Xeon 6975P-C)."]}